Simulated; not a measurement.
{"formula": "Y3AgSiS7", "space_group": "P6_3", "property": "lattice thermal conductivity", "of": {"temperature_K": 300}, "method": {"name": "the phonons' Boltzmann equation with three-phonon, four-phonon and isotope scattering, and wave-like tunnelling between branches, on forces from r²SCAN", "program": "The DFT code, phono3py 4.13 and FourPhonon 1.3, with our own scripts for the force constants", "known_error": "In our test of r²SCAN near 300 K on 44 crystals that are bonded in three dimensions, it lay typically 13% above single crystals' measured values and 50% above polycrystals', and one in ten was off by a factor of 2."}, "notes": ["The crystal is taken as perfectly ordered, and any mixing of its elements on one kind of site, as in a solid solution, would usually lower the conductivity, and greatly if their masses differ widely.", "The conductivity is a mean over directions, for the perfect lattice as it is at 0 K, whether or not that survives to this temperature.", "The force constants were fitted to the forces in 58 randomly displaced supercells, with Born charges found by perturbation theory with r²SCAN.", "The strongest bonds set the cubic forces' share, which says little of a loosely held atom.", "The carriers' medians are weighted by the heat that each mode carries, and that of the free path needn't be the product of the other two. These medians follow whichever modes still carry the heat, so more scattering can raise them.", "The carriers' speed along a direction is only its part that way, and the figures that name no direction are of the mean.", "Branches are counted from the lowest at each wavevector.", "The phonons' mesh has 275 wavevectors, and a listed mode's share of the heat is that of all its equivalent wavevectors together. The modes nearest Γ also stand for the longer waves that the mesh misses, so their shares, and those of the lowest frequencies, depend on the mesh.", "Tunnelling between branches is in the conductivity, and is left out of the shares of the heat and of the medians.", "Wavevectors q are in the reciprocal axes of the conventional cell.", "The remaining notes are on the crystal's structure and ground state.", "r²SCAN puts Cu's and Ag's filled d levels too high, so such a compound's gap is typically 0.6 to 1.1 eV too narrow, and can close."], "caution": "Some of these results are doubtful; see the notes after them.", "values": {"conductivity_W_per_m_K": 1.7, "conductivity_by_axis_W_per_m_K": {"a": 1.2, "b": 1.2, "c": 2.7}, "isotopically_pure_conductivity_W_per_m_K": 1.8, "conductivity_in_100_nm_grains_W_per_m_K": 1.4, "conductivity_by_axis_within_one_100_nm_grain_W_per_m_K": {"a": 0.99, "b": 0.99, "c": 2.3}, "frequency_below_which_heat_is_carried_in_100_nm_grains_cm-1": {"50%": 51, "90%": 113}, "percent_of_heat_by_the_lowest_three_branches_in_100_nm_grains": 57, "lattice_thermal_diffusivity_mm2_per_s": 0.96, "isochoric_heat_capacity_MJ_per_m3_K": 1.8, "heat_carriers": {"median_free_path_nm": 20, "median_speed_km_per_s": 2.5, "median_lifetime_ps": 7.6, "percent_of_heat_capacity_that_carries_half_the_heat": 0.94}, "heat_carriers_along_the_best_direction": {"median_speed_km_per_s": 2.1, "median_lifetime_ps": 6.7, "percent_of_heat_capacity_that_carries_half_the_heat": 0.9}, "heat_carriers_along_the_worst_direction": {"median_speed_km_per_s": 1.9, "median_lifetime_ps": 7.8, "percent_of_heat_capacity_that_carries_half_the_heat": 0.26}, "frequency_below_which_heat_is_carried_cm-1": {"50%": 50, "90%": 110}, "percent_of_heat_by_frequency_cm-1": {"0 to 40": 32, "40 to 60": 34, "60 to 80": 17, "80 to 100": 6, "100 to 120": 4, "120 to 140": 2, "140 to 160": 1, "over 160": 5}, "percent_of_heat_by_branch": {"1": 20, "2": 23, "3": 17, "4": 16, "5": 3, "6": 2, "7 to 72": 18}, "modes_that_carry_the_most_heat": [{"branch": 4, "at": "q = (1/5, 0, 1/11)", "equivalent_wavevectors": 12, "frequency_cm-1": 51, "speed_km_per_s": 4.6, "lifetime_ps": 7.9, "percent_of_heat": 6.6}, {"branch": 4, "at": "q = (1/5, 0, 0)", "equivalent_wavevectors": 6, "frequency_cm-1": 42, "speed_km_per_s": 4.4, "lifetime_ps": 12, "percent_of_heat": 6.0}, {"branch": 2, "at": "q = (1/5, 0, 1/11)", "equivalent_wavevectors": 12, "frequency_cm-1": 28, "speed_km_per_s": 2.8, "lifetime_ps": 15, "percent_of_heat": 4.7}, {"branch": 2, "at": "q = (1/5, 0, 0)", "equivalent_wavevectors": 6, "frequency_cm-1": 23, "speed_km_per_s": 2.9, "lifetime_ps": 20, "percent_of_heat": 4.2}, {"branch": 1, "at": "q = (1/5, 0, 1/11)", "equivalent_wavevectors": 12, "frequency_cm-1": 25, "speed_km_per_s": 2.6, "lifetime_ps": 12, "percent_of_heat": 3.3}, {"branch": 3, "at": "q = (0, 0, 1/11)", "equivalent_wavevectors": 2, "frequency_cm-1": 28, "speed_km_per_s": 4.9, "lifetime_ps": 19, "percent_of_heat": 2.6}, {"branch": 1, "at": "q = (1/5, 0, 0)", "equivalent_wavevectors": 6, "frequency_cm-1": 21, "speed_km_per_s": 2.2, "lifetime_ps": 22, "percent_of_heat": 2.6}, {"branch": 3, "at": "q = (1/5, 0, 2/11)", "equivalent_wavevectors": 12, "frequency_cm-1": 52, "speed_km_per_s": 2.7, "lifetime_ps": 13, "percent_of_heat": 2.5}], "heat_capacity_weighted_anharmonic_linewidth_percent_of_frequency": 2.6, "cubic_forces_at_classical_thermal_displacements_percent_of_harmonic": 17, "four_phonon_percent_of_heat_carrying_phonons_scattering": 7, "tunnelling_percent_of_conductivity": 16}, "structure": {"cell": {"a": 10.05, "c": 5.665}, "sites": [["Ag", "2a", 0, 0, 0], ["Y", "6c", 0.1284, 0.361, 0.431], ["Si", "2b", "1/3", "2/3", 0.8389], ["S", "2b", "1/3", "2/3", 0.2097], ["S", "6c", 0.0994, 0.2731, 0.9568], ["S", "6c", 0.1106, 0.5865, 0.689]], "relaxed_in": "r²SCAN", "starting_structure": "a guess, made by putting other elements into another crystal's structure, and relaxing or resizing it with learned potentials"}, "ground_state": {"method": "r²SCAN", "program": "dft", "energy_above_hull_meV_per_atom": 11, "magnetic_order": "none"}, "notes_on_the_results": {"notes": ["The conductivity would be 8% higher without four-phonon scattering, and unchanged in the relaxation-time approximation.", "Our own correction for the longest sound waves, which phono3py's mesh samples poorly, gives 11% of the conductivity.", "The grains' walls are taken to scatter every phonon. The conductivity in grains includes 0.28 W/(m K) of tunnelling, which was calculated again with the walls' scattering added to the modes' widths. The values by axis within one grain include tunnelling.", "Tunnelling isn't calculated again for the mean values without four-phonon scattering and with one isotope of each element, but is held at 0.28 W/(m K).", "By the fitted force constants, the lowest optical mode at Γ is 34 cm⁻¹, moving the atoms mostly along c, with 81% of its kinetic energy on Ag and 12% on Y; and the lowest mode of the waves that double the cell, at M, is 29 cm⁻¹, moving the atoms mostly along c, with 95% of its kinetic energy on Ag. Under 40 cm⁻¹ the fit can be off by tens of cm⁻¹, and can hide a weak instability. A mode can be low because its atoms are heavy, so these shares needn't show which atom is held most loosely.", "A separate calculation of its harmonic spectrum, by frozen waves, found no imaginary mode at its own wavevectors."]}, "run_times": {"this_property": ["Drawing of randomly displaced supercells: 2 s on 4 vCPUs (AMD EPYC).", "r²SCAN single point, 62 runs: from 5 s (72 atoms, 3 k-points) to 93 s (120 atoms, 9 k-points) on 16 vCPUs, summing to 25 min.", "r²SCAN DFPT permittivity and Born charges with their ground state (24 atoms, 45 k-points, further k-points of its own for the field's response): 38 s on 16 vCPUs (Intel Xeon).", "phono3py and FourPhonon, phonon Boltzmann transport with three-phonon scattering and randomly sampled four-phonon processes, after a fit of force constants to given forces (24 atoms, 275 three-phonon q-points): 2.9 min on 16 vCPUs (AMD EPYC).", "Together these used 7.7 vCPU-hours."]}}